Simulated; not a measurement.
{"series": "Wet etching of Si(SiH₃)₃–F by water", "what_changes": "the number of explicit waters", "about": "These values are gathered from the members' own records, and the series may have further members that aren't given here. A pair of members is compared in the methods that have both. The methods disagree on it if two put it in opposite orders, each by more than any stated margin, and it's otherwise too close to tell if one is within that margin. Signs are counted likewise. A percentage is null where the mean size is within the margin. Agreement between methods doesn't show that they're right.", "quantities": [{"quantity": "the free-energy barrier at 25 °C, in kJ/mol, as the largest rise from the separate reactants, their complex or an intermediate", "methods_and_checks": ["Each cluster is a free molecule, whose name gives the bond that breaks after a dash, or as atoms 1 and 2 of its SMILES, and one step's rate isn't a film's etch rate. The functionals' values are def2-TZVPD single points by PySCF 2.15.1, in SMD water unless another continuum is named, on B3LYP-D4's structures, which a learned potential proposed, and with B3LYP-D4's vibrations. Any CCSD(T) is Psi4 1.11's DLPNO, with MP2's correction to the basis limit and ωB97M-V's solvation. The separate reactants are the cluster alone, and the etchant with its waters, each at 1 mol/L but for water, which is pure. Every method's barrier is along the path whose top is the lowest found by ωB97M-V, though it may start from a minimum beside that path, and every method's highest free energy is on that same path, which needn't be the lowest by the other methods. These calculations missed their check against measurements. ωB97M-V's barriers are 13 kJ/mol (17%) off on average for molecules in water, and order 49 of 53 clearly different pairs rightly, but its differences are about as far off as the measured ones are large. Against films' etch rates it's 27 kJ/mol (30%) off for Si, Ge and their compounds, and 44 (54%) too low for metals' oxides. It orders only 24 of 35 clear pairs of films rightly, and wrongly makes nitride faster than silica in dilute HF, and Ge slower than Si in H₂O₂."], "members": [{"member": "no further water molecules", "note": "Direct.", "ωB97M-V": 126.9, "PBE0-D3(BJ)": 130.2, "r²SCAN-D4": 126.6, "LC-ωPBE-D3(BJ)": 129.3, "CCSD(T)": 140.7, "ωB97M-V in C-PCM": 130.6}, {"member": "1 further water molecule", "note": "Direct.", "ωB97M-V": 98.9, "PBE0-D3(BJ)": 97.3, "r²SCAN-D4": 88.9, "LC-ωPBE-D3(BJ)": 101.9, "CCSD(T)": 113.9, "ωB97M-V in C-PCM": 104.0}, {"member": "2 further water molecules", "note": "Associative.", "ωB97M-V": 81.7, "PBE0-D3(BJ)": 75.7, "r²SCAN-D4": 66.9, "LC-ωPBE-D3(BJ)": 83.2, "CCSD(T)": 100.1, "ωB97M-V in C-PCM": 90.6}, {"member": "3 further water molecules", "note": "Associative.", "ωB97M-V": 77.9, "PBE0-D3(BJ)": 73.5, "r²SCAN-D4": 66.7, "LC-ωPBE-D3(BJ)": 75.4, "CCSD(T)": 96.7, "ωB97M-V in C-PCM": 89.4}, {"member": "4 further water molecules", "note": "Associative.", "ωB97M-V": 73.9, "PBE0-D3(BJ)": 75.1, "r²SCAN-D4": 67.6, "LC-ωPBE-D3(BJ)": 72.7, "ωB97M-V in C-PCM": 89.4}, {"member": "6 further water molecules", "note": "Associative. Its record lists a doubt.", "ωB97M-V": 57.2, "PBE0-D3(BJ)": 55.0, "r²SCAN-D4": 51.9, "LC-ωPBE-D3(BJ)": 58.0}]}, {"quantity": "the path's highest free energy above the separate reactants at 25 °C, in kJ/mol", "methods_and_checks": ["Each cluster is a free molecule, whose name gives the bond that breaks after a dash, or as atoms 1 and 2 of its SMILES, and one step's rate isn't a film's etch rate. The functionals' values are def2-TZVPD single points by PySCF 2.15.1, in SMD water unless another continuum is named, on B3LYP-D4's structures, which a learned potential proposed, and with B3LYP-D4's vibrations. Any CCSD(T) is Psi4 1.11's DLPNO, with MP2's correction to the basis limit and ωB97M-V's solvation. The separate reactants are the cluster alone, and the etchant with its waters, each at 1 mol/L but for water, which is pure. Every method's barrier is along the path whose top is the lowest found by ωB97M-V, though it may start from a minimum beside that path, and every method's highest free energy is on that same path, which needn't be the lowest by the other methods. These calculations missed their check against measurements. ωB97M-V's barriers are 13 kJ/mol (17%) off on average for molecules in water, and order 49 of 53 clearly different pairs rightly, but its differences are about as far off as the measured ones are large. Against films' etch rates it's 27 kJ/mol (30%) off for Si, Ge and their compounds, and 44 (54%) too low for metals' oxides. It orders only 24 of 35 clear pairs of films rightly, and wrongly makes nitride faster than silica in dilute HF, and Ge slower than Si in H₂O₂."], "members": [{"member": "no further water molecules", "ωB97M-V": 126.9, "PBE0-D3(BJ)": 130.2, "r²SCAN-D4": 126.6, "LC-ωPBE-D3(BJ)": 129.3, "CCSD(T)": 140.7, "ωB97M-V in C-PCM": 130.6}, {"member": "1 further water molecule", "ωB97M-V": 98.9, "PBE0-D3(BJ)": 97.3, "r²SCAN-D4": 88.9, "LC-ωPBE-D3(BJ)": 101.9, "CCSD(T)": 113.9, "ωB97M-V in C-PCM": 104.0}, {"member": "2 further water molecules", "ωB97M-V": 81.7, "PBE0-D3(BJ)": 75.7, "r²SCAN-D4": 66.9, "LC-ωPBE-D3(BJ)": 83.2, "CCSD(T)": 100.1, "ωB97M-V in C-PCM": 90.6}, {"member": "3 further water molecules", "ωB97M-V": 77.9, "PBE0-D3(BJ)": 73.5, "r²SCAN-D4": 66.7, "LC-ωPBE-D3(BJ)": 75.4, "CCSD(T)": 96.7, "ωB97M-V in C-PCM": 89.4}, {"member": "4 further water molecules", "ωB97M-V": 73.9, "PBE0-D3(BJ)": 75.1, "r²SCAN-D4": 67.6, "LC-ωPBE-D3(BJ)": 72.7, "ωB97M-V in C-PCM": 89.4}, {"member": "6 further water molecules", "ωB97M-V": 57.2, "PBE0-D3(BJ)": 55.0, "r²SCAN-D4": 51.9, "LC-ωPBE-D3(BJ)": 58.0}]}]}